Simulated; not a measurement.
{"subject": "Segregation of Be to the Σ3 (111)[1-10] symmetric tilt boundary of Cu (fcc)", "series": ["Guests at the Σ3 (111)[1-10] symmetric tilt boundary of Cu (fcc), in which the guest changes", "Be at the grain boundaries of Cu (fcc), in which the boundary changes", "Be at the Σ3 (111)[1-10] symmetric tilt boundary of fcc metals, in which the host changes"], "method": "Plane-wave PAW r²SCAN, at a cutoff of 450 eV, with no spin–orbit coupling, zero-point energy or entropy. The periodic cell has 144 sites and one guest for every 0.66 nm² of the boundary, 8.8 Å from its images. Its size is fixed, and its second boundary, whose atoms are held, is 12.4 Å away. The learned potential PET-MAD proposed forms at the boundary from 33 starts. r²SCAN relaxed 3 of those forms, mostly the likeliest to be lowest. The perfect crystal, in a cell of 108 sites, was searched likewise. The starts had the guest both on sites and in holes, and an atom that it replaces goes to the perfect crystal. A guest beside a vacancy wasn't tried, and a large one may lie lower there. Relaxations ran to 0.015 eV/Å, looser than the program's default, on 6 k-points with a Gaussian smearing of 0.25 eV. Each energy is a single point on 35 k-points, at a smearing of 0.15 eV, with a search for lower electronic states, extrapolated to no smearing. In those the program solves a few k-points and interpolates to the rest, which isn't its default, and the search's trials take a coarser mesh. The other cells' meshes are about as dense. The other methods are such single points on r²SCAN's lowest structures, scaled to their own volume of Cu: PBEsol (360 eV, lengths × 0.9964) and RPBE (360 eV, lengths × 1.0269). Neighbours are an element's atoms up to 1.25 times as far as its nearest. A Bader charge is left out where the program warned that the basins are ill-defined. A segregation energy is a form's energy less that of the guest's lowest form in the perfect crystal, so a negative one means that the boundary binds it. Whether the guest would dissolve or precipitate isn't tested.", "known_errors": "In our tests on 14 cases in metals, twice the area moved the lowest segregation energy by 0.04 eV on average (6% of the mean size, and at most 0.20 eV), and the change in the work of separation by 0.05 eV on average (5% of the mean size, and at most 0.39 eV). Harder searches on other potentials found a form over 0.05 eV lower, in the bulk or at the boundary, in none of 40 random cases, and on the faces in 1 of 40.", "lab_check": "This sort missed its lab check, of segregation energies in metals. Differences between guests' enthalpies in one metal were off by 0.43 eV, or 139% of their measured size. The median of three of our higher-energy boundaries stood for a polycrystal. Ours is the lowest site's energy at 0 K, while a measurement is made hot, and averages over many sites.", "clean_boundary": {"method": "r²SCAN", "crystal": "fcc", "sigma": 3, "disorientation_deg": 60.0, "energy_J_m2": 0.024, "excess_volume_A": -0.0, "work_of_separation_J_m2": 3.15, "roomiest_hole_radius_A": 1.79, "roomiest_hole_radius_in_the_bulk_A": 1.79, "repeat_in_coincidence_cells": 1, "found_by": "A search of 3,379 trials on interatomic potentials, ranked by the learned PET-MAD, varied the grains' slide, the boundary's number of atoms and its repeat, at the crystal's composition. r²SCAN relaxed the lowest candidates, and this is the lowest of those that ended soundly, or the simplest that ties with it."}, "in_the_perfect_crystal": [{"form": "in place of Cu", "r²SCAN": {"site_without_the_guest": {"neighbours": "12 Cu at a mean 2.53 Å", "Voronoi_volume_A3": 11.4}, "guest_to_neighbours_A": {"Cu": [2.49, 2.49, 2.49, 2.49, 2.49, 2.49, 2.49, 2.49, 2.49, 2.49, 2.49, 2.49]}, "guest_Voronoi_volume_A3": 11.0, "largest_move_of_the_host_A": 0.04, "guest_Bader_charge_e": 1.26}}], "at_the_boundary": [{"form": "in place of Cu, on the plane", "such_places_per_nm2": 18.06, "r²SCAN": {"site_without_the_guest": {"neighbours": "12 Cu at a mean 2.53 Å", "Voronoi_volume_A3": 11.4}, "guest_to_neighbours_A": {"Cu": [2.49, 2.49, 2.49, 2.49, 2.49, 2.49, 2.5, 2.5, 2.5, 2.5, 2.5, 2.5]}, "guest_Voronoi_volume_A3": 11.0, "largest_move_of_the_host_A": 0.06, "segregation_energy_eV": -0.01}}, {"form": "in place of Cu, 2.1 Å from the plane", "such_places_per_nm2": 36.13, "r²SCAN": {"site_without_the_guest": {"neighbours": "12 Cu at a mean 2.53 Å", "Voronoi_volume_A3": 11.4}, "guest_to_neighbours_A": {"Cu": [2.49, 2.49, 2.49, 2.49, 2.5, 2.5, 2.5, 2.5, 2.5, 2.5, 2.5, 2.5]}, "guest_Voronoi_volume_A3": 11.0, "largest_move_of_the_host_A": 0.06, "guest_Bader_charge_e": 1.26, "segregation_energy_eV": 0.01}}], "lowest_form": {"segregation_energy_eV": {"r²SCAN": -0.01, "PBEsol": -0.01, "RPBE": -0.01}, "agreement": "In r²SCAN, PBEsol and RPBE the value is within 0.05 eV of zero."}, "cohesion": {"method": "The cell is parted at the weakest cut that was found for the clean boundary (others may be as weak) by 13 Å of vacuum, with a dipole correction, and relaxed. The change in the work of separation is the guest's energy on the faces less that in its lowest form at the boundary (Rice and Wang's measure), so a positive one strengthens it and a negative one embrittles it. This is ideal brittle parting, with no plasticity, and it matters only as far as the guest gathers there. r²SCAN relaxed 2 of the potential's forms on the faces.", "lab_check": "This sort passed its lab check, of the sign of a guest's effect on cohesion in metals. Most of those measurements are loose, and the size of the change is unchecked.", "with_the_guest_in_its_lowest_form_on_or_just_under_either_face": {"form": "in place of Cu, 2.0 Å beneath the outermost plane of a face", "r²SCAN": {"site_without_the_guest": {"neighbours": "12 Cu at a mean 2.52 Å", "Voronoi_volume_A3": 11.3}, "guest_to_neighbours_A": {"Cu": [2.46, 2.46, 2.46, 2.48, 2.49, 2.49, 2.5, 2.5, 2.5, 2.5, 2.5, 2.5]}, "guest_Voronoi_volume_A3": 10.9, "largest_move_of_the_host_A": 0.05, "guest_Bader_charge_e": 1.31, "change_in_work_function_eV": -0.01, "segregation_energy_eV": 0.0}, "change_in_work_of_separation_eV_per_guest": {"r²SCAN": 0.02, "PBEsol": 0.01, "RPBE": 0.01}, "at_this_coverage": {"r²SCAN": {"J_m2": 0.0, "percent_of_the_clean_work": 0.2}}, "agreement": "In r²SCAN, PBEsol and RPBE the value is within 0.05 eV of zero."}, "with_the_guest_left_where_that_cut_finds_it": {"form": "in place of Cu, 0.1 Å beneath the outermost plane of a face", "r²SCAN": {"site_without_the_guest": {"neighbours": "9 Cu at a mean 2.52 Å"}, "guest_to_neighbours_A": {"Cu": [2.37, 2.37, 2.37, 2.49, 2.49, 2.49, 2.49, 2.49, 2.49]}, "largest_move_of_the_host_A": 0.05, "guest_Bader_charge_e": 1.18, "change_in_work_function_eV": 0.01, "segregation_energy_eV": 0.1}, "change_in_work_of_separation_eV_per_guest": {"r²SCAN": 0.11, "PBEsol": 0.12, "RPBE": 0.18}, "at_this_coverage": {"r²SCAN": {"J_m2": 0.03, "percent_of_the_clean_work": 0.8}}, "agreement": "The methods agree on the sign. In r²SCAN, PBEsol and RPBE it raises the work of this parting, which isn't the easiest. They span 0.07 eV, or 39% of the largest."}}, "structure": {"about": "The lowest form at the boundary, relaxed in r²SCAN, in Å, from the guest outwards. The boundary is normal to z.", "cell": [[7.585, -4.379, 0.0], [7.585, 4.379, 0.0], [0.0, 0.0, 24.772]], "atoms": "Be 0.00 0.00 0.00; Cu -1.24 0.72 -2.03; Cu -1.24 0.72 2.03; Cu 0.00 -1.44 -2.03; Cu 1.25 0.72 -2.03; Cu 0.01 -1.44 2.03; Cu 1.25 0.72 2.03; Cu -1.25 -2.16 0.00; Cu 1.24 2.17 0.00; Cu 2.50 -0.01 0.00; Cu 1.25 -2.16 0.00; Cu -1.24 2.17 0.00; Cu -2.50 -0.01 0.00; Cu -2.53 -1.47 2.07; Cu 0.01 2.92 2.07; Cu -2.53 -1.47 -2.07; Cu 0.00 2.92 -2.07; Cu 2.54 -1.47 -2.07; Cu 2.54 -1.47 2.07; Cu -1.25 -0.73 -4.11; Cu 0.01 1.45 -4.11; Cu 0.01 1.45 4.12; Cu -1.25 -0.74 4.12; Cu -3.78 0.72 2.06; Cu -2.52 2.91 2.06; Cu -3.78 0.72 -2.06; Cu -2.52 2.91 -2.06; Cu 1.27 -0.73 -4.12; Cu 3.78 2.19 0.00; Cu 0.00 -4.37 0.00; Cu 1.27 -0.74 4.12; Cu -3.79 2.19 0.00; Cu -1.26 -3.65 -2.06; Cu 2.53 2.91 -2.06; Cu -1.26 -3.65 2.06; Cu 2.53 2.91 2.06; Cu 1.27 -3.65 -2.06; Cu 3.79 0.72 -2.06; Cu 3.79 0.72 2.06; Cu -2.51 1.45 4.12; Cu -2.51 1.45 -4.12; Cu 0.01 -2.92 -4.12; Cu 2.53 1.45 -4.12; Cu 2.53 1.45 4.12; Cu 0.01 -2.92 4.12; Cu 5.06 0.00 0.00; Cu -5.06 0.00 0.00; Cu -1.25 3.65 4.13; Cu -3.78 -0.74 4.13; Cu -1.25 3.65 -4.13; Cu -3.78 -0.74 -4.13; Cu 3.80 -0.74 -4.13; Cu 3.81 -0.74 4.13; Cu 0.01 -0.01 -6.18; Cu 0.01 -0.01 6.18; Cu -1.25 2.18 -6.19; Cu -2.51 -0.01 -6.19; Cu -2.51 -0.01 6.19; Cu -1.25 2.18 6.19; Cu -5.04 1.45 4.13; Cu -5.04 1.45 -4.13; Cu -1.25 -2.20 -6.19; Cu 1.28 2.18 -6.19; Cu 1.28 2.18 6.19; Cu -1.25 -2.20 6.19; Cu -6.31 0.73 2.06; Cu 1.28 -2.20 -6.19; Cu 2.54 -0.01 -6.19; Cu 1.28 -2.20 6.19; Cu 2.54 -0.01 6.19; Cu 5.06 1.45 -4.13; Cu 5.07 1.45 4.13; Cu -3.78 2.18 -6.19; Cu -3.78 2.18 6.19; Cu -6.31 -0.73 4.13; Cu -6.31 -0.73 -4.13; Cu 3.80 2.18 -6.19; Cu 3.80 2.18 6.19; Cu -5.04 -0.01 -6.19; Cu -5.04 -0.01 6.19; Cu 5.07 -0.01 -6.19; Cu 5.07 -0.01 6.19; Cu -1.24 0.72 -8.25; Cu -1.25 0.72 8.25; Cu 0.02 -1.47 -8.25; Cu 1.28 0.72 -8.25; Cu 0.02 -1.47 8.25; Cu 1.28 0.72 8.25; Cu -2.51 -1.47 -8.25; Cu 0.02 2.91 -8.25; Cu 0.02 2.91 8.25; Cu -2.51 -1.47 8.25; Cu 2.55 -1.47 -8.25; Cu 2.55 -1.47 8.25; Cu -3.77 0.72 -8.25; Cu -2.51 2.91 -8.25; Cu -2.51 2.91 8.25; Cu -3.77 0.72 8.25; Cu -1.24 -3.66 -8.25; Cu 2.55 2.91 -8.25; Cu -1.25 -3.66 8.25; Cu 2.55 2.91 8.25; Cu 3.81 0.72 -8.25; Cu 3.81 0.72 8.25; Cu -7.57 -0.01 -6.19; Cu -7.57 -0.01 6.19; Cu -6.30 0.72 -8.25; Cu -6.30 0.72 8.25; Cu -1.24 -0.74 -10.32; Cu 0.03 1.45 -10.32; Cu -1.24 -0.74 10.32; Cu 0.02 1.45 10.32; Cu 1.29 -0.74 10.32; Cu 1.29 -0.74 -10.32; Cu -2.50 1.45 -10.32; Cu -2.50 1.45 10.32; Cu 0.03 -2.93 -10.32; Cu 0.02 -2.93 10.32; Cu 2.55 1.45 -10.32; Cu 2.55 1.45 10.32; Cu -3.77 -0.74 -10.32; Cu -1.24 3.64 -10.32; Cu -3.77 -0.74 10.32; Cu -1.24 3.64 10.32; Cu -2.50 -2.93 -10.32; Cu 1.29 3.63 -10.32; Cu -2.50 -2.93 10.32; Cu 3.82 -0.74 10.32; Cu 3.82 -0.74 -10.32; Cu -5.03 1.45 -10.32; Cu -5.03 1.45 10.32; Cu -6.30 -0.74 10.32; Cu 0.03 -0.02 12.39; Cu -1.23 2.17 12.39; Cu -2.50 -0.02 12.39; Cu 1.30 2.17 12.39; Cu -1.23 -2.21 12.39; Cu 1.30 -2.21 12.39; Cu 2.56 -0.02 12.39; Cu -3.76 2.17 12.39; Cu -3.76 -2.21 12.39; Cu 0.03 4.36 12.39; Cu -5.02 -0.02 12.39; Cu 5.09 -0.02 12.39"}, "run_times": ["relaxations with the learned potential PET-MAD, which propose the guest's sites, 4 runs (108 to 144 atoms): 83 to 195 s each on 16 vCPUs (AMD EPYC, Intel Xeon).", "r²SCAN relaxation, 9 runs (108 to 145 atoms): 95 to 774 s each on 8 vCPUs (AMD EPYC, Intel Xeon).", "r²SCAN single point, with a search for lower electronic states, in the DFT code, 6 runs (108 to 144 atoms): 354 to 1,010 s each on 16 vCPUs (AMD EPYC, Intel Xeon, Intel Xeon 6975P-C).", "PBEsol stresses of the perfect crystal, for its lattice, in the DFT code (1 atoms): 4 s on 16 vCPUs (AMD EPYC).", "PBEsol single point, with a search for lower electronic states, in the DFT code, 2 runs (108 atoms): 319 to 367 s each on 8 vCPUs (AMD EPYC).", "RPBE stresses of the perfect crystal, for its lattice, in the DFT code (1 atoms): 5 s on 16 vCPUs (AMD EPYC).", "RPBE single point, with a search for lower electronic states, in the DFT code, 2 runs (108 atoms): 466 to 1,166 s each on 8 vCPUs (AMD EPYC, Intel Xeon).", "PBEsol single point, with a search for lower electronic states, in the DFT code, 3 runs (144 atoms): 27 to 35 s each on one H100.", "PBEsol single point, with a search for lower electronic states, in the DFT code (144 atoms): 351 s on 16 vCPUs (AMD EPYC).", "RPBE single point, with a search for lower electronic states, in the DFT code, 3 runs (144 atoms): 30 to 36 s each on one H100.", "RPBE single point, with a search for lower electronic states, in the DFT code (144 atoms): 362 s on 16 vCPUs (AMD EPYC).", "r²SCAN relaxation (144 atoms): 144 s on 16 vCPUs (AMD EPYC).", "r²SCAN relaxation, 3 runs (144 atoms): 12 to 22 s each on one H100.", "r²SCAN single point, with a search for lower electronic states, in the DFT code, 2 runs (144 atoms): 68 to 72 s each on one H100.", "PBEsol single point, with a search for lower electronic states, in the DFT code (144 atoms): 35 s on one H200.", "RPBE single point, with a search for lower electronic states, in the DFT code (144 atoms): 42 s on one H200."]}